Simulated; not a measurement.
{"series": "Pairs of an interstitial Be with a defect on a site of Ga in wurtzite GaN, at the charge 0", "what_changes": "the partner", "about": "These values are gathered from the members' own records, and the series may have further members that aren't given here. A pair of members is compared in the methods that have both. The methods disagree on it if two put it in opposite orders, each by more than any stated margin, and it's otherwise too close to tell if one is within that margin. Signs are counted likewise. A percentage is null where the mean size is within the margin. Agreement between methods doesn't show that they're right.", "quantities": [{"quantity": "the relaxation volume, in Å³", "methods_and_checks": ["Plane-wave PAW DFT, from supercells' stresses, with each method on its own lattice. Against measurements, and as a share of their mean size, HSE06 missed the volumes of 12 dopants in Si, Ge, GaAs and diamond by 20% on average, the pressure shifts of 16 levels in Si, Ge, GaAs and InP by 19%, and the traceless dipoles of 6 defects in Si and diamond by 26%, with every clear sign right. Most of those levels' shifts are largely the band's own. No other host was checked, and so no oxide or nitride."], "members": [{"member": "B on a site of Ga", "HSE06": 3.3, "DD-r²SCAN": 3.5, "r²SCAN": 3.7}, {"member": "Fe on a site of Ga", "HSE06": 10.5, "DD-r²SCAN": 10.6, "r²SCAN": 10.5}], "agreement": {"margin": 0.7, "all methods": {"on_each_member's_sign": {"agree": 2, "disagree": 0}, "on_each_pair's_order": {"agree": 1, "disagree": 0}}, "DD-r²SCAN against HSE06": {"on_each_member's_sign": {"agree": 2, "disagree": 0}, "on_each_pair's_order": {"agree": 1, "disagree": 0}, "mean_difference": 0.15, "mean_absolute_difference_as_percent_of_the_mean_size": 2.2, "mean_absolute_difference_in_changes_between_members_as_percent_of_their_mean_size": 1.4}, "r²SCAN against HSE06": {"on_each_member's_sign": {"agree": 2, "disagree": 0}, "on_each_pair's_order": {"agree": 1, "disagree": 0}, "mean_difference": 0.2, "mean_absolute_difference_as_percent_of_the_mean_size": 2.9, "mean_absolute_difference_in_changes_between_members_as_percent_of_their_mean_size": 5.6}}}]}